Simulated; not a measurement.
{"series": "Wet etching by water, helped by NH₃, with 3 further water molecules: Si–OH, with OH or OSiH₃ on the centre", "what_changes": "the number of OSiH₃ groups on the centre", "about": "These values are gathered from the members' own records, and the series may have further members that aren't given here. A pair of members is compared in the methods that have both. The methods disagree on it if two put it in opposite orders, each by more than any stated margin, and it's otherwise too close to tell if one is within that margin. Signs are counted likewise. A percentage is null where the mean size is within the margin. Agreement between methods doesn't show that they're right.", "quantities": [{"quantity": "the free-energy barrier at 25 °C, in kJ/mol, as the largest rise from the separate reactants, their complex or an intermediate", "methods_and_checks": ["Each cluster is a free molecule, whose name gives the bond that breaks after a dash, or as atoms 1 and 2 of its SMILES, and one step's rate isn't a film's etch rate. The functionals' values are def2-TZVPD single points by PySCF 2.15.1, in SMD water unless another continuum is named, on B3LYP-D4's structures, which a learned potential proposed, and with B3LYP-D4's vibrations. Any CCSD(T) is Psi4 1.11's DLPNO, with MP2's correction to the basis limit and ωB97M-V's solvation. The separate reactants are the cluster alone, and the etchant with its waters, each at 1 mol/L but for water, which is pure. Every method's barrier is along the path whose top is the lowest found by ωB97M-V, though it may start from a minimum beside that path, and every method's highest free energy is on that same path, which needn't be the lowest by the other methods. These calculations missed their check against measurements. ωB97M-V's barriers are 13 kJ/mol (17%) off on average for molecules in water, and order 49 of 53 clearly different pairs rightly, but its differences are about as far off as the measured ones are large. Against films' etch rates it's 27 kJ/mol (30%) off for Si, Ge and their compounds, and 44 (54%) too low for metals' oxides. It orders only 24 of 35 clear pairs of films rightly, and wrongly makes nitride faster than silica in dilute HF, and Ge slower than Si in H₂O₂.", "Water's own path also runs in such a bath, so a barrier above water's doesn't mean that this etchant slows the step."], "members": [{"member": "Si(OH)₃–OH", "note": "Associative.", "ωB97M-V": 59.6, "PBE0-D3(BJ)": 64.4, "r²SCAN-D4": 58.0, "LC-ωPBE-D3(BJ)": 65.3, "CCSD(T)": 64.9, "ωB97M-V in C-PCM": 60.3}, {"member": "Si(OSiH₃)₃–OH", "note": "Associative. Its record lists a doubt.", "ωB97M-V": 58.3, "PBE0-D3(BJ)": 64.8, "r²SCAN-D4": 57.7, "LC-ωPBE-D3(BJ)": 63.2, "ωB97M-V in C-PCM": 62.8}], "agreement": {"margin": 4.0, "all methods": {"on_each_member's_sign": {"agree": 2, "disagree": 0}, "on_each_pair's_order": {"agree": 0, "disagree": 0, "too_close_to_tell": 1}}, "PBE0-D3(BJ) against ωB97M-V": {"on_each_member's_sign": {"agree": 2, "disagree": 0}, "on_each_pair's_order": {"agree": 0, "disagree": 0, "too_close_to_tell": 1}, "mean_difference": 5.65, "mean_absolute_difference_as_percent_of_the_mean_size": 9.6, "mean_absolute_difference_in_changes_between_members_as_percent_of_their_mean_size": null}, "r²SCAN-D4 against ωB97M-V": {"on_each_member's_sign": {"agree": 2, "disagree": 0}, "on_each_pair's_order": {"agree": 0, "disagree": 0, "too_close_to_tell": 1}, "mean_difference": -1.1, "mean_absolute_difference_as_percent_of_the_mean_size": 1.9, "mean_absolute_difference_in_changes_between_members_as_percent_of_their_mean_size": null}, "LC-ωPBE-D3(BJ) against ωB97M-V": {"on_each_member's_sign": {"agree": 2, "disagree": 0}, "on_each_pair's_order": {"agree": 0, "disagree": 0, "too_close_to_tell": 1}, "mean_difference": 5.3, "mean_absolute_difference_as_percent_of_the_mean_size": 9.0, "mean_absolute_difference_in_changes_between_members_as_percent_of_their_mean_size": null}, "ωB97M-V in C-PCM against ωB97M-V": {"on_each_member's_sign": {"agree": 2, "disagree": 0}, "on_each_pair's_order": {"agree": 0, "disagree": 0, "too_close_to_tell": 1}, "mean_difference": 2.6, "mean_absolute_difference_as_percent_of_the_mean_size": 4.4, "mean_absolute_difference_in_changes_between_members_as_percent_of_their_mean_size": null}}}, {"quantity": "the path's highest free energy above the separate reactants at 25 °C, in kJ/mol", "methods_and_checks": ["Each cluster is a free molecule, whose name gives the bond that breaks after a dash, or as atoms 1 and 2 of its SMILES, and one step's rate isn't a film's etch rate. The functionals' values are def2-TZVPD single points by PySCF 2.15.1, in SMD water unless another continuum is named, on B3LYP-D4's structures, which a learned potential proposed, and with B3LYP-D4's vibrations. Any CCSD(T) is Psi4 1.11's DLPNO, with MP2's correction to the basis limit and ωB97M-V's solvation. The separate reactants are the cluster alone, and the etchant with its waters, each at 1 mol/L but for water, which is pure. Every method's barrier is along the path whose top is the lowest found by ωB97M-V, though it may start from a minimum beside that path, and every method's highest free energy is on that same path, which needn't be the lowest by the other methods. These calculations missed their check against measurements. ωB97M-V's barriers are 13 kJ/mol (17%) off on average for molecules in water, and order 49 of 53 clearly different pairs rightly, but its differences are about as far off as the measured ones are large. Against films' etch rates it's 27 kJ/mol (30%) off for Si, Ge and their compounds, and 44 (54%) too low for metals' oxides. It orders only 24 of 35 clear pairs of films rightly, and wrongly makes nitride faster than silica in dilute HF, and Ge slower than Si in H₂O₂.", "Water's own path also runs in such a bath, so a barrier above water's doesn't mean that this etchant slows the step."], "members": [{"member": "Si(OH)₃–OH", "ωB97M-V": 59.6, "PBE0-D3(BJ)": 64.4, "r²SCAN-D4": 58.0, "LC-ωPBE-D3(BJ)": 65.3, "CCSD(T)": 64.9, "ωB97M-V in C-PCM": 60.3}, {"member": "Si(OSiH₃)₃–OH", "ωB97M-V": 58.3, "PBE0-D3(BJ)": 64.8, "r²SCAN-D4": 56.5, "LC-ωPBE-D3(BJ)": 63.2, "ωB97M-V in C-PCM": 62.8}], "agreement": {"margin": 4.0, "all methods": {"on_each_member's_sign": {"agree": 2, "disagree": 0}, "on_each_pair's_order": {"agree": 0, "disagree": 0, "too_close_to_tell": 1}}, "PBE0-D3(BJ) against ωB97M-V": {"on_each_member's_sign": {"agree": 2, "disagree": 0}, "on_each_pair's_order": {"agree": 0, "disagree": 0, "too_close_to_tell": 1}, "mean_difference": 5.65, "mean_absolute_difference_as_percent_of_the_mean_size": 9.6, "mean_absolute_difference_in_changes_between_members_as_percent_of_their_mean_size": null}, "r²SCAN-D4 against ωB97M-V": {"on_each_member's_sign": {"agree": 2, "disagree": 0}, "on_each_pair's_order": {"agree": 0, "disagree": 0, "too_close_to_tell": 1}, "mean_difference": -1.7, "mean_absolute_difference_as_percent_of_the_mean_size": 2.9, "mean_absolute_difference_in_changes_between_members_as_percent_of_their_mean_size": null}, "LC-ωPBE-D3(BJ) against ωB97M-V": {"on_each_member's_sign": {"agree": 2, "disagree": 0}, "on_each_pair's_order": {"agree": 0, "disagree": 0, "too_close_to_tell": 1}, "mean_difference": 5.3, "mean_absolute_difference_as_percent_of_the_mean_size": 9.0, "mean_absolute_difference_in_changes_between_members_as_percent_of_their_mean_size": null}, "ωB97M-V in C-PCM against ωB97M-V": {"on_each_member's_sign": {"agree": 2, "disagree": 0}, "on_each_pair's_order": {"agree": 0, "disagree": 0, "too_close_to_tell": 1}, "mean_difference": 2.6, "mean_absolute_difference_as_percent_of_the_mean_size": 4.4, "mean_absolute_difference_in_changes_between_members_as_percent_of_their_mean_size": null}}}]}